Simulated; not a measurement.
{"property": "wetting of a surface by a metal: the energies of its first pseudomorphic layers", "metal": "Au", "substrate": "bare MgO(100)", "series": ["Whole layers on bare MgO(100), by the metal", "Whole layers of Au, by the substrate"], "slab": "The slab was cut from the bulk crystal, with 3 planes, of which the lowest is held. Its back is bare and relaxed. Its cell has 6 atoms.", "method": "Plane-wave PAW DFT, with a dipole correction, a 16×16 k-mesh shifted off Γ and 0.15 eV of Gaussian smearing, from which the energies are extrapolated to none. r²SCAN+rVV10 (cutoff 570 eV) chose the structures. PBEsol (510 eV) and rev-vdW-DF2 (510 eV) relaxed those again wherever they give a value, with no wider search. All are on r²SCAN+rVV10's lattice. In the DFT code each final energy had a search for lower electronic states with collinear spins, which doesn't try every magnetic order. There is no spin–orbit, zero-point or thermal term, and no vibrations were calculated. The free atom is in each method's lowest state, which needn't be the real atom's.", "search": "Each layer has one atom in the face's smallest cell. It was relaxed from several symmetric places on each of the lowest stacks so far. Each method then relaxed the best again from a shifted start with no symmetry, while the other places may be saddles. The face's smallest cell allows nothing with a longer period, such as a slightly denser or looser layer, a dislocation, a ripple, or an alloy or antiferromagnetic order within a layer, any of which could lie lower. The clean face is unreconstructed too, which favours wetting where the real one reconstructs.", "definitions": "A layer's energy is the best stack's with it less the best without it, for each atom, over the unstrained bulk metal. If the first is negative, a whole layer is lower than large islands on this bare surface, so the metal wets it in equilibrium. If it's positive, this pseudomorphic layer alone doesn't wet.", "known_errors": "This method missed our own mark against measurements. In r²SCAN+rVV10 the first layer's sign gave the observed growth in 29 of 35 pairs, and wrongly said 'wets' in 1 and 'does not wet' in 5, while guessing that metals alone are wetted gets 29. Most of the latter misses are cobalt's. Real growth needn't be in equilibrium, and no nitride or carbide was among those pairs. On twelve of their own faces, metals' layers, which should be zero, were within 0.04 eV of it (about 1% of their cohesive energies). The smallest cell can hold a layer that isn't stable. ", "layers'_energies_over_the_bulk_metal_eV": {"layer 1": {"r²SCAN+rVV10": 1.1, "PBEsol": 1.12, "rev-vdW-DF2": 0.92}, "layer 2": {"r²SCAN+rVV10": 0.01, "PBEsol": -0.06, "rev-vdW-DF2": 0.02}, "layer 3": {"r²SCAN+rVV10": -0.03, "PBEsol": -0.03, "rev-vdW-DF2": -0.03}}, "agreement_on_the_sign": {"layer 1": "all 3 methods agree", "layer 2": "too close to tell, as a value is within 0.04 eV of zero", "layer 3": "too close to tell, as a value is within 0.04 eV of zero"}, "first_layer's_change_of_the_surface_energy_J_per_m2": {"r²SCAN+rVV10": 1.99, "PBEsol": 2.04, "rev-vdW-DF2": 1.68}, "first_layer's_binding_against_free_atoms_eV": {"r²SCAN+rVV10": 2.72, "PBEsol": 2.61, "rev-vdW-DF2": 2.45}, "free_atom's_unpaired_electrons": {"r²SCAN+rVV10": 1.0, "PBEsol": 1.0, "rev-vdW-DF2": 1.0}, "bulk_metal_cohesive_energy_eV": {"r²SCAN+rVV10": 3.82, "PBEsol": 3.73, "rev-vdW-DF2": 3.37}, "in_r²SCAN+rVV10": {"surface_cell_ang": [[2.966, 0.0], [0.0, 2.966]], "bulk_metal": "fcc, with a = 4.101 Å", "principal_strains_of_the_layers_percent": {"against its own fcc (100)": [2.3, 2.3]}, "clean_slab": {"highest_filled_and_lowest_empty_level_on_the_mesh_from_the_vacuum_eV": [-5.48, -1.31]}, "with 1 layer": {"neighbours_beneath_from_the_first_layer_up": ["1 O at 2.77 Å, and straight above O at a depth of 2.77 Å"], "top_layer's_other_places_over_this_one_eV": {"2 Mg at 3.14 Å and 2 O at 3.14 Å": 0.02, "1 Mg at 2.93 Å, and straight above Mg at a depth of 2.93 Å": 0.06}, "bader_charges_from_the_first_layer_up_e": [-0.08], "Hirshfeld_moments_from_the_first_layer_up_muB": [0.0], "top_layer's_d_band_centre_within_-10_to_8_eV_of_the_Fermi_level_eV": -2.38, "work_function_eV": 6.02, "atoms_ang": ["O 0.000 0.000 2.000", "Mg 1.483 1.483 2.040", "Mg 0.000 0.000 4.115", "O 1.483 1.483 4.125", "Mg 1.483 1.483 6.236", "O 0.000 0.000 6.216", "Au 0.000 0.000 8.983"]}, "with 2 layers": {"neighbours_beneath_from_the_first_layer_up": ["1 O at 2.60 Å, and straight above O at a depth of 2.60 Å", "4 Au at 2.84 Å, and straight above Mg at a depth of 4.47 Å"], "bader_charges_from_the_first_layer_up_e": [-0.08, -0.02], "Hirshfeld_moments_from_the_first_layer_up_muB": [0.0, 0.0], "top_layer's_d_band_centre_within_-10_to_8_eV_of_the_Fermi_level_eV": -3.47, "work_function_eV": 5.19, "atoms_ang": ["O 0.000 0.000 2.000", "Mg 1.483 1.483 2.040", "Mg 0.000 0.000 4.114", "O 1.483 1.483 4.128", "Mg 1.483 1.483 6.250", "O 0.000 0.000 6.211", "Au 0.000 0.000 8.806", "Au 1.483 1.483 10.724"]}, "with 3 layers": {"neighbours_beneath_from_the_first_layer_up": ["1 O at 2.60 Å, and straight above O at a depth of 2.60 Å", "4 Au at 2.86 Å, and straight above Mg at a depth of 4.51 Å", "4 Au at 2.86 Å, and straight above Au at a depth of 3.89 Å"], "bader_charges_from_the_first_layer_up_e": [-0.12, 0.07, -0.04], "Hirshfeld_moments_from_the_first_layer_up_muB": [0.0, 0.0, 0.0], "top_layer's_d_band_centre_within_-10_to_8_eV_of_the_Fermi_level_eV": -3.49, "work_function_eV": 5.09, "atoms_ang": ["O 0.000 0.000 2.000", "Mg 1.483 1.483 2.040", "Mg 0.000 0.000 4.114", "O 1.483 1.483 4.127", "Mg 1.483 1.483 6.248", "O 0.000 0.000 6.208", "Au 0.000 0.000 8.810", "Au 1.483 1.483 10.756", "Au 2.966 2.966 12.700"]}}, "run_times": ["r²SCAN+rVV10 relaxation of a clean slab (6 atoms): 30 s on 16 vCPUs (AMD EPYC).", "r²SCAN+rVV10 relaxation of whole layers, with the search for lower states, in the DFT code, 9 runs (7 to 9 atoms): 47 to 116 s each on 8 vCPUs (AMD EPYC).", "r²SCAN+rVV10 relaxation of whole layers from a shifted start, with no symmetry, in the DFT code, 7 runs (7 to 9 atoms): 33 to 55 s each on 8 vCPUs (AMD EPYC).", "PBEsol relaxation of a clean slab (6 atoms): 5 s on 16 vCPUs (AMD EPYC).", "PBEsol relaxation of whole layers, with the search for lower states, in the DFT code, 3 runs (7 to 9 atoms): 27 to 42 s each on 8 vCPUs (AMD EPYC).", "PBEsol relaxation of whole layers from a shifted start, with no symmetry, in the DFT code, 3 runs (7 to 9 atoms): 17 to 23 s each on 8 vCPUs (AMD EPYC).", "rev-vdW-DF2 relaxation of a clean slab (6 atoms): 7 s on 16 vCPUs (AMD EPYC).", "rev-vdW-DF2 relaxation of whole layers, with the search for lower states, in the DFT code, 3 runs (7 to 9 atoms): 27 to 40 s each on 8 vCPUs (AMD EPYC).", "rev-vdW-DF2 relaxation of whole layers from a shifted start, with no symmetry, in the DFT code, 3 runs (7 to 9 atoms): 25 to 31 s each on 8 vCPUs (AMD EPYC).", "r²SCAN+rVV10 single point of a clean slab, with the search for lower states, in the DFT code (6 atoms): 23 s on 16 vCPUs (AMD EPYC).", "r²SCAN+rVV10 states of a free atom in the DFT code (1 atoms): 41 s on 8 vCPUs (AMD EPYC).", "r²SCAN+rVV10 relaxation of a bulk metal in the DFT code (1 atoms): 11 s on 8 vCPUs (AMD EPYC).", "PBEsol single point of a clean slab, with the search for lower states, in the DFT code (6 atoms): 16 s on 16 vCPUs (AMD EPYC).", "PBEsol states of a free atom in the DFT code (1 atoms): 11 s on 8 vCPUs (AMD EPYC).", "PBEsol relaxation of a bulk metal in the DFT code (1 atoms): 8 s on 8 vCPUs (AMD EPYC).", "rev-vdW-DF2 single point of a clean slab, with the search for lower states, in the DFT code (6 atoms): 17 s on 16 vCPUs (AMD EPYC).", "rev-vdW-DF2 states of a free atom in the DFT code (1 atoms): 26 s on 8 vCPUs (AMD EPYC).", "rev-vdW-DF2 relaxation of a bulk metal in the DFT code (1 atoms): 9 s on 8 vCPUs (AMD EPYC)."]}